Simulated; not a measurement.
{"subject": "Segregation of Zn to the Σ19 (331)[1-10] symmetric tilt boundary of Cu (fcc)", "series": ["Guests at the Σ19 (331)[1-10] symmetric tilt boundary of Cu (fcc), in which the guest changes", "Zn at the grain boundaries of Cu (fcc), in which the boundary changes", "Zn at the Σ19 (331)[1-10] symmetric tilt boundary of fcc metals, in which the host changes"], "method": "Plane-wave PAW r²SCAN, at a cutoff of 450 eV, with no spin–orbit coupling, zero-point energy or entropy. The periodic cell has 224 sites and one guest for every 1.11 nm² of the boundary, 10.1 Å from its images. Its size is fixed, and its second boundary, whose atoms are held, is 11.7 Å away. The learned potential PET-MAD proposed forms at the boundary from 24 starts. r²SCAN relaxed 8 of those forms, mostly the likeliest to be lowest. The perfect crystal, in a cell of 108 sites, was searched likewise. The starts had the guest both on sites and in holes, and an atom that it replaces goes to the perfect crystal. A guest beside a vacancy wasn't tried, and a large one may lie lower there. Relaxations ran to 0.015 eV/Å, looser than the program's default, on 4 k-points with a Gaussian smearing of 0.25 eV. Each energy is a single point on 24 k-points, at a smearing of 0.15 eV, with a search for lower electronic states, extrapolated to no smearing. In those the program solves a few k-points and interpolates to the rest, which isn't its default, and the search's trials take a coarser mesh. The other cells' meshes are about as dense. The other methods are such single points on r²SCAN's lowest structures, scaled to their own volume of Cu: PBEsol (360 eV, lengths × 0.9964) and RPBE (360 eV, lengths × 1.0269). Neighbours are an element's atoms up to 1.25 times as far as its nearest. A segregation energy is a form's energy less that of the guest's lowest form in the perfect crystal, so a negative one means that the boundary binds it. Whether the guest would dissolve or precipitate isn't tested.", "known_errors": "In our tests on 14 cases in metals, twice the area moved the lowest segregation energy by 0.04 eV on average (6% of the mean size, and at most 0.20 eV), and the change in the work of separation by 0.05 eV on average (5% of the mean size, and at most 0.39 eV). Harder searches on other potentials found a form over 0.05 eV lower, in the bulk or at the boundary, in none of 40 random cases, and on the faces in 1 of 40.", "lab_check": "This sort missed its lab check, of segregation energies in metals. Differences between guests' enthalpies in one metal were off by 0.43 eV, or 139% of their measured size. The median of three of our higher-energy boundaries stood for a polycrystal. Ours is the lowest site's energy at 0 K, while a measurement is made hot, and averages over many sites.", "clean_boundary": {"method": "r²SCAN", "crystal": "fcc", "sigma": 19, "disorientation_deg": 26.53, "energy_J_m2": 0.893, "excess_volume_A": 0.22, "work_of_separation_J_m2": 2.73, "roomiest_hole_radius_A": 2.01, "roomiest_hole_radius_in_the_bulk_A": 1.79, "repeat_in_coincidence_cells": 2, "found_by": "A search of 4,883 trials on interatomic potentials, ranked by the learned PET-MAD, varied the grains' slide, the boundary's number of atoms and its repeat, at the crystal's composition. r²SCAN relaxed the lowest candidates, and this is the lowest of those that ended soundly, or the simplest that ties with it. Another form lies within 3% of its energy."}, "in_the_perfect_crystal": [{"form": "in place of Cu", "r²SCAN": {"site_without_the_guest": {"neighbours": "12 Cu at a mean 2.53 Å", "Voronoi_volume_A3": 11.4}, "guest_to_neighbours_A": {"Cu": [2.54, 2.54, 2.54, 2.54, 2.54, 2.54, 2.54, 2.54, 2.54, 2.54, 2.54, 2.54]}, "guest_Voronoi_volume_A3": 11.6, "largest_move_of_the_host_A": 0.02, "guest_Bader_charge_e": 0.24}}], "at_the_boundary": [{"form": "in place of Cu, 2.3 Å from the plane", "such_places_per_nm2": 7.18, "r²SCAN": {"site_without_the_guest": {"neighbours": "13 Cu at a mean 2.61 Å", "Voronoi_volume_A3": 12.1}, "guest_to_neighbours_A": {"Cu": [2.54, 2.54, 2.57, 2.58, 2.58, 2.58, 2.63, 2.63, 2.65, 2.65, 2.71, 2.73, 2.73]}, "guest_Voronoi_volume_A3": 12.4, "largest_move_of_the_host_A": 0.05, "guest_Bader_charge_e": 0.27, "segregation_energy_eV": -0.08}}, {"form": "in place of Cu, on the plane", "such_places_per_nm2": 7.18, "r²SCAN": {"site_without_the_guest": {"neighbours": "11 Cu at a mean 2.56 Å", "Voronoi_volume_A3": 12.4}, "guest_to_neighbours_A": {"Cu": [2.4, 2.51, 2.53, 2.53, 2.54, 2.54, 2.55, 2.55, 2.74, 2.74, 2.77]}, "guest_Voronoi_volume_A3": 12.8, "largest_move_of_the_host_A": 0.04, "guest_Bader_charge_e": 0.26, "segregation_energy_eV": -0.07}}, {"form": "in place of Cu, 1.7 Å from the plane (the roomiest site)", "such_places_per_nm2": 7.18, "r²SCAN": {"site_without_the_guest": {"neighbours": "10 Cu at a mean 2.51 Å", "Voronoi_volume_A3": 12.4}, "guest_to_neighbours_A": {"Cu": [2.4, 2.49, 2.49, 2.55, 2.55, 2.55, 2.57, 2.57, 2.57, 2.57]}, "guest_Voronoi_volume_A3": 12.7, "largest_move_of_the_host_A": 0.06, "guest_Bader_charge_e": 0.24, "segregation_energy_eV": -0.07}}, {"form": "in place of Cu, 0.9 Å from the plane", "such_places_per_nm2": 7.18, "r²SCAN": {"site_without_the_guest": {"neighbours": "10 Cu at a mean 2.48 Å", "Voronoi_volume_A3": 11.9}, "guest_to_neighbours_A": {"Cu": [2.43, 2.43, 2.45, 2.45, 2.46, 2.51, 2.54, 2.54, 2.59, 2.6]}, "guest_Voronoi_volume_A3": 12.2, "largest_move_of_the_host_A": 0.03, "guest_Bader_charge_e": 0.23, "segregation_energy_eV": -0.05}}, {"form": "in place of Cu, 1.8 Å from the plane", "such_places_per_nm2": 7.18, "r²SCAN": {"site_without_the_guest": {"neighbours": "11 Cu at a mean 2.51 Å", "Voronoi_volume_A3": 11.7}, "guest_to_neighbours_A": {"Cu": [2.45, 2.45, 2.48, 2.49, 2.52, 2.52, 2.54, 2.54, 2.59, 2.6, 2.6]}, "guest_Voronoi_volume_A3": 12.1, "largest_move_of_the_host_A": 0.05, "guest_Bader_charge_e": 0.23, "segregation_energy_eV": -0.03}}, {"form": "in place of Cu, 3.3 Å from the plane", "such_places_per_nm2": 7.18, "r²SCAN": {"site_without_the_guest": {"neighbours": "12 Cu at a mean 2.54 Å", "Voronoi_volume_A3": 11.6}, "guest_to_neighbours_A": {"Cu": [2.45, 2.5, 2.5, 2.54, 2.54, 2.57, 2.57, 2.58, 2.58, 2.6, 2.64, 2.65]}, "guest_Voronoi_volume_A3": 11.8, "largest_move_of_the_host_A": 0.04, "guest_Bader_charge_e": 0.25, "segregation_energy_eV": 0.0}}, {"form": "in place of Cu, 2.7 Å from the plane (the tightest site)", "such_places_per_nm2": 7.18, "r²SCAN": {"site_without_the_guest": {"neighbours": "12 Cu at a mean 2.51 Å", "Voronoi_volume_A3": 11.1}, "guest_to_neighbours_A": {"Cu": [2.46, 2.46, 2.47, 2.47, 2.5, 2.5, 2.51, 2.52, 2.53, 2.54, 2.54, 2.74]}, "guest_Voronoi_volume_A3": 11.3, "largest_move_of_the_host_A": 0.04, "guest_Bader_charge_e": 0.24, "segregation_energy_eV": 0.07}}], "lowest_form": {"segregation_energy_eV": {"r²SCAN": -0.08, "PBEsol": -0.08, "RPBE": -0.06}, "agreement": "The methods agree on the sign. In r²SCAN, PBEsol and RPBE the boundary binds the guest. They span 0.02 eV, or 25% of the largest."}, "cohesion": {"method": "The cell is parted at the weakest cut that was found for the clean boundary (others may be as weak) by 13 Å of vacuum, with a dipole correction, and relaxed. The change in the work of separation is the guest's energy on the faces less that in its lowest form at the boundary (Rice and Wang's measure), so a positive one strengthens it and a negative one embrittles it. This is ideal brittle parting, with no plasticity, and it matters only as far as the guest gathers there. r²SCAN relaxed 5 of the potential's forms on the faces.", "lab_check": "This sort passed its lab check, of the sign of a guest's effect on cohesion in metals. Most of those measurements are loose, and the size of the change is unchecked.", "with_the_guest_in_its_lowest_form_on_or_just_under_either_face": {"form": "in place of Cu, in the outermost plane of a face", "r²SCAN": {"site_without_the_guest": {"neighbours": "7 Cu at a mean 2.48 Å"}, "guest_to_neighbours_A": {"Cu": [2.51, 2.51, 2.52, 2.52, 2.52, 2.54, 2.54]}, "largest_move_of_the_host_A": 0.04, "guest_Bader_charge_e": 0.18, "change_in_work_function_eV": 0.0, "segregation_energy_eV": -0.3}, "change_in_work_of_separation_eV_per_guest": {"r²SCAN": -0.23, "PBEsol": -0.24, "RPBE": -0.18}, "at_this_coverage": {"r²SCAN": {"J_m2": -0.03, "percent_of_the_clean_work": -1.2}}, "agreement": "The methods agree on the sign. In r²SCAN, PBEsol and RPBE it lowers the work of separation of the boundary. They span 0.06 eV, or 25% of the largest."}, "with_the_guest_left_where_that_cut_finds_it": "That cut misses the guest, which stays 1.4 Å under a face."}, "structure": {"about": "The lowest form at the boundary, relaxed in r²SCAN, in Å, from the guest outwards. The boundary is normal to z.", "cell": [[10.113, 0.0, 0.0], [5.057, 11.021, 0.0], [0.0, 0.0, 23.415]], "atoms": "Zn 0.00 0.00 0.00; Cu 2.54 0.00 -0.01; Cu -2.54 0.00 -0.01; Cu 1.27 2.16 0.57; Cu -1.28 2.16 0.57; Cu 1.27 -1.76 1.39; Cu -1.28 -1.76 1.39; Cu -1.27 1.39 -1.83; Cu 1.27 1.39 -1.83; Cu -1.27 -2.07 -1.05; Cu 1.27 -2.07 -1.05; Cu 0.00 -0.63 -2.64; Cu -1.27 0.55 2.35; Cu 1.28 0.55 2.35; Cu 0.00 -1.33 3.41; Cu 0.00 3.48 -1.19; Cu 0.00 -3.65 0.52; Cu -2.53 -0.62 -2.63; Cu 2.53 -0.62 -2.63; Cu 0.00 4.19 1.19; Cu 3.79 -1.74 1.38; Cu 3.79 2.16 0.56; Cu -3.80 -1.74 1.38; Cu -3.80 2.16 0.56; Cu -3.79 1.39 -1.82; Cu 3.79 1.39 -1.82; Cu -3.79 -2.07 -1.04; Cu 3.80 -2.07 -1.04; Cu -2.53 -1.33 3.40; Cu 2.53 -1.33 3.41; Cu -2.53 3.48 -1.19; Cu 2.53 3.48 -1.19; Cu 2.53 -3.65 0.52; Cu -2.53 -3.65 0.52; Cu 0.00 1.88 4.06; Cu -3.79 0.55 2.34; Cu 3.80 0.55 2.34; Cu 0.00 -4.06 -2.00; Cu -1.26 0.82 -4.27; Cu 1.27 0.82 -4.27; Cu 0.00 2.88 -3.56; Cu -1.26 -2.63 -3.56; Cu 1.27 -2.63 -3.56; Cu 2.53 4.19 1.19; Cu -2.53 4.19 1.19; Cu 5.06 0.00 -0.01; Cu -1.26 3.78 3.22; Cu 1.27 3.78 3.22; Cu -2.53 1.88 4.06; Cu 2.54 1.88 4.06; Cu -1.26 0.00 5.01; Cu 1.27 0.00 5.01; Cu -2.53 -4.06 -2.00; Cu 2.53 -4.06 -2.00; Cu -2.53 2.88 -3.56; Cu 2.53 2.88 -3.56; Cu 0.00 -1.19 -5.13; Cu -1.26 -3.35 4.03; Cu 1.27 -3.35 4.03; Cu 1.26 -4.94 2.25; Cu -1.27 -4.94 2.25; Cu -1.26 5.50 -0.43; Cu 1.26 5.50 -0.43; Cu -5.06 -0.62 -2.62; Cu -3.79 0.82 -4.27; Cu 3.79 0.82 -4.27; Cu -3.79 -2.63 -3.56; Cu 3.79 -2.63 -3.56; Cu -2.53 -1.19 -5.13; Cu 2.53 -1.19 -5.13; Cu -1.26 4.94 -2.86; Cu 1.26 4.94 -2.86; Cu 0.00 -2.02 5.78; Cu -5.06 -1.33 3.40; Cu 5.06 3.48 -1.19; Cu -5.06 -3.64 0.52; Cu 3.80 3.79 3.22; Cu -3.79 0.00 5.01; Cu 3.80 0.00 5.01; Cu 0.00 2.29 -5.93; Cu 0.00 -4.63 -4.50; Cu -3.79 -3.35 4.03; Cu -2.52 -2.02 5.78; Cu 2.53 -2.02 5.78; Cu -3.80 -4.95 2.26; Cu 5.06 4.19 1.19; Cu 3.79 5.50 -0.43; Cu -1.26 3.45 5.63; Cu 1.27 3.45 5.63; Cu 0.00 1.46 6.58; Cu 5.06 1.88 4.05; Cu -5.06 -4.06 -1.99; Cu -1.26 0.27 -6.70; Cu 1.27 0.27 -6.70; Cu 5.06 2.88 -3.56; Cu -2.53 2.29 -5.93; Cu 2.53 2.29 -5.93; Cu 3.79 4.94 -2.86; Cu -2.53 -4.63 -4.50; Cu 2.53 -4.63 -4.50; Cu -1.26 -3.19 -6.08; Cu 1.27 -3.19 -6.08; Cu -1.26 4.38 -5.30; Cu 1.27 4.38 -5.30; Cu 0.00 -5.50 4.61; Cu -2.53 1.46 6.58; Cu 2.53 1.46 6.58; Cu -5.06 -1.19 -5.13; Cu -1.26 -0.56 7.44; Cu 1.27 -0.56 7.44; Cu -2.53 -5.50 4.61; Cu 2.53 -5.50 4.61; Cu 3.80 3.45 5.63; Cu -3.79 0.27 -6.70; Cu 3.79 0.27 -6.70; Cu -1.26 -4.11 6.41; Cu 1.27 -4.11 6.41; Cu 0.00 -1.61 -7.65; Cu -3.79 -3.19 -6.08; Cu 3.79 4.38 -5.30; Cu -5.05 -2.02 5.78; Cu 6.32 3.79 3.22; Cu 5.06 2.29 -5.93; Cu -5.06 -4.63 -4.50; Cu -6.32 -3.35 4.03; Cu -2.52 -1.61 -7.65; Cu 2.53 -1.61 -7.65; Cu -6.32 -4.95 2.26; Cu -3.79 -0.56 7.44; Cu 3.80 -0.56 7.44; Cu 6.32 5.50 -0.43; Cu 5.06 1.46 6.58; Cu 0.00 1.59 -8.31; Cu -3.79 -4.11 6.41; Cu 6.32 4.94 -2.86; Cu 0.00 -2.62 8.15; Cu -1.26 3.62 -7.68; Cu 1.27 3.62 -7.68; Cu 0.00 4.89 7.21; Cu -1.26 2.89 8.15; Cu 1.27 2.89 8.15; Cu -5.05 -5.50 4.61; Cu -2.53 1.59 -8.31; Cu 2.53 1.59 -8.31; Cu 0.00 -5.26 -7.11; Cu -2.53 -2.62 8.15; Cu 2.53 -2.62 8.15; Cu -2.52 4.89 7.21; Cu 2.53 4.89 7.21; Cu 0.00 0.89 9.08; Cu 6.32 3.45 5.63; Cu -2.53 -5.26 -7.10; Cu 2.53 -5.26 -7.10; Cu -1.26 -3.52 -8.49; Cu 1.27 -3.52 -8.49; Cu 3.80 3.62 -7.68; Cu -5.05 -1.61 -7.65; Cu -6.32 -3.19 -6.08; Cu 6.32 4.38 -5.30; Cu 3.80 2.89 8.15; Cu -1.26 -0.30 -9.37; Cu 1.27 -0.30 -9.37; Cu -2.53 0.89 9.08; Cu 2.53 0.89 9.08; Cu 5.06 1.59 -8.31; Cu -6.32 -4.11 6.41; Cu -3.79 -3.52 -8.49; Cu -5.05 -2.62 8.15; Cu -1.26 -1.13 9.89; Cu 1.27 -1.13 9.89; Cu 5.06 4.89 7.21; Cu -1.26 -4.68 8.85; Cu 1.27 -4.68 8.85; Cu -3.79 -0.30 -9.37; Cu 3.80 -0.30 -9.37; Cu -5.05 -5.26 -7.10; Cu 5.06 0.89 9.08; Cu 6.32 3.62 -7.68; Cu -1.26 1.99 -10.34; Cu 1.27 1.99 -10.34; Cu 0.00 4.32 9.72; Cu -3.79 -1.13 9.89; Cu 3.79 -1.13 9.89; Cu -3.79 -4.68 8.85; Cu 6.32 2.89 8.15; Cu -1.26 5.21 -9.46; Cu 1.27 5.21 -9.46; Cu -2.53 4.32 9.72; Cu 2.53 4.32 9.72; Cu -1.26 2.33 10.66; Cu 1.27 2.33 10.66; Cu 0.00 -3.22 10.52; Cu -6.32 -3.52 -8.49; Cu -3.79 1.99 -10.34; Cu 3.80 1.99 -10.34; Cu 0.00 -3.92 -10.52; Cu -2.53 -3.22 10.52; Cu 2.53 -3.22 10.52; Cu -1.26 -1.89 -11.15; Cu 1.27 -1.89 -11.15; Cu 3.80 5.21 -9.46; Cu -2.52 -3.92 -10.52; Cu 2.53 -3.92 -10.52; Cu -3.79 2.33 10.66; Cu 3.80 2.33 10.66; Cu 0.00 0.26 11.69; Cu 5.06 4.32 9.72; Cu 0.00 3.90 -11.18; Cu -6.32 -4.68 8.85; Cu -3.79 -1.89 -11.15; Cu 3.80 -1.89 -11.15; Cu -2.53 0.26 11.69; Cu 2.53 0.26 11.69; Cu -5.06 -3.22 10.52; Cu -2.53 3.90 -11.18; Cu 2.53 3.90 -11.18; Cu -5.05 -3.92 -10.52; Cu -1.26 -5.24 11.28; Cu 1.27 -5.24 11.28; Cu 6.32 5.21 -9.46; Cu 5.06 0.26 11.69; Cu 5.06 3.90 -11.18; Cu -3.79 -5.24 11.28; Cu -6.32 -5.24 11.28"}, "run_times": ["relaxations with the learned potential PET-MAD, which propose the guest's sites, 3 runs (108 to 224 atoms): 167 to 297 s each on 16 vCPUs (AMD EPYC, Intel Xeon).", "r²SCAN relaxation, 4 runs (108 to 109 atoms): 78 to 178 s each on 8 vCPUs (AMD EPYC).", "r²SCAN single point, with a search for lower electronic states, in the DFT code (108 atoms): 354 s on 16 vCPUs (AMD EPYC).", "r²SCAN single point, with a search for lower electronic states, in the DFT code, 2 runs (108 to 224 atoms): 32 to 93 s each on one H200.", "PBEsol stresses of the perfect crystal, for its lattice, in the DFT code (1 atoms): 4 s on 16 vCPUs (AMD EPYC).", "PBEsol single point, with a search for lower electronic states, in the DFT code, 2 runs (108 atoms): 319 to 584 s each on 8 vCPUs (AMD EPYC).", "RPBE stresses of the perfect crystal, for its lattice, in the DFT code (1 atoms): 5 s on 16 vCPUs (AMD EPYC).", "RPBE single point, with a search for lower electronic states, in the DFT code, 2 runs (108 atoms): 466 to 612 s each on 8 vCPUs (AMD EPYC).", "r²SCAN relaxation, 11 runs (224 atoms): 172 to 804 s each on 16 vCPUs (AMD EPYC, Intel Xeon, Intel Xeon 6975P-C).", "r²SCAN single point, with a search for lower electronic states, in the DFT code, 8 runs (224 atoms): 706 to 1,913 s each on 32 vCPUs (AMD EPYC, Intel Xeon).", "PBEsol single point, with a search for lower electronic states, in the DFT code, 3 runs (224 atoms): 35 to 49 s each on one H100.", "PBEsol single point, with a search for lower electronic states, in the DFT code, 2 runs (224 atoms): 33 to 48 s each on one H200.", "RPBE single point, with a search for lower electronic states, in the DFT code, 3 runs (224 atoms): 34 to 54 s each on one H100.", "RPBE single point, with a search for lower electronic states, in the DFT code, 2 runs (224 atoms): 34 to 49 s each on one H200.", "r²SCAN relaxation, 3 runs (224 atoms): 16 to 19 s each on one H100.", "r²SCAN relaxation, 3 runs (224 to 225 atoms): 259 to 371 s each on 32 vCPUs (Intel Xeon).", "r²SCAN single point, with a search for lower electronic states, in the DFT code, 3 runs (224 atoms): 91 to 95 s each on one H100."]}